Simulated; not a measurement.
{"reaction": "InF3 + PH3 → In(PH2)F2 + HF", "what": "Protolysis in the gas: the PH2 of PH3 takes the place of F on In, and that leaves with its H.", "about": "One reaction of two uncharged molecules in the gas. The first is a precursor for atomic layer or chemical vapour deposition, a fragment of one or the product of its earlier exchanges, and the other a co-reactant, etchant, by-product or radical that it may meet. Such reactions run where doses overlap, and are only analogues of those on a surface. The reaction was listed by rule, so the same pair may react faster in another way, and its molecules may never have been made. Each is taken as a monomer, though some, such as BH3 and many of Al's, dimerise. Formulas show which atoms are joined, and no multiple bonds.", "method": {"program": "PySCF 2.15.1, in Gaussian basis sets with density fitting. Elements beyond Kr have scalar-relativistic core potentials, and lighter ones no relativity.", "search": "The learned potential OrbMol-v2 searched each molecule's shapes, conformers and spins. It sought the path from random guesses with the bonds half made, and by drawing the free molecules together, and followed each saddle down on both sides. Isomers of one complex are taken to interconvert freely.", "structures": "The lowest few forms of each molecule and the lowest path's saddles were relaxed in ωB97X-D3(BJ), in def2-TZVP with def2-SVP on C and H. So were that path's intermediates, and the reactants' complex and the deepest one where the potential binds them by over 34 kJ/mol, in one whole spin. That functional also gave the harmonic vibrations (by finite differences), the dipoles, the Mayer bond orders and the Hirshfeld charges, whose free atoms are spherical, spin-restricted Hartree–Fock ones.", "energies": "Single points on those structures in def2-TZVPD, with no counterpoise correction. ωB97M-V is the main method, and each molecule has the spin that is lowest in it. Open shells are unrestricted, and so is a singlet saddle, pair's complex or molecule with a partly filled d shell, where ωB97X-D3(BJ) finds that lower. Those states were tested for stability only in that functional, from which the others start. The d⁰ molecules of Cr, Ru and Os were tested too, unless a doubt says otherwise, but are taken as open shells only where all four functionals prefer that by 8 kJ/mol or more, since exact exchange favours it. Other singlet molecules are restricted and untested. r²SCAN has no exact exchange, and usually puts barriers too low. Spin–orbit coupling is left out, but for the levels of free O, OH and halogen atoms, which are from separate first-order PBE0 runs in our DFT code.", "CCSD(T)": "On restricted Hartree–Fock orbitals with a frozen core, in def2-TZVPP, plus MP2's change on going to def2-QZVPP. It isn't extrapolated to a complete basis. Transition metals' outer s and p shells, and the d shells of Ga to Br and In to I, are correlated in these valence bases with no counterpoise correction, which overbinds their saddles and complexes (by up to 26 kJ/mol, or 39%, in a few tests in MP2).", "thermal_terms": "Ideal gases at 1 bar, of rigid rotors with unscaled harmonic vibrations, each in one conformer. The entropy of modes under about 100 cm⁻¹ is damped by Grimme's formula. All the methods share these terms.", "rates": "Transition-state theory from the free reactants over each saddle, with Eckart's tunnelling. That is in series with their meeting, as hard spheres 5 Å across, and with the products' parting, by detailed balance with such a meeting (or for a single product, with its falling apart at kT/h). They're forward rates, in the limit of high pressure, with any complex in a steady state. An error of 10 kJ/mol changes one eightfold at 300 °C. The shared entropies' error can be tenfold too, and isn't in the spread."}, "known_errors": ["Against measurements on small molecules, ωB97M-V missed three of our five marks. Its reaction enthalpies are off by 7 kJ/mol on average (8%) in 27 cases with no transition metal, which passed, and by 20 (24%) in 14 with one, which missed. Its 16 rates of abstraction are off threefold on average, which passed. Its 12 other rates are off twentyfold, and their changes between like cases by 106%, which missed. The worst are its only two of transition metals: Ti(NMe2)4 with NH3 is ten million times too slow, for no known reason, and Fe(CO)4 with H2, which changes spin, 20,000 times too fast. Its 20 activation energies are off by 7 kJ/mol (42%), which missed. In that order CCSD(T), which lacks that Ti case, is off by 6%, 16%, elevenfold, eightfold and 21%. Four more cases have no calculated rate. Nearly all the rates are of silanes and germanes, and none is of Mo, W, Ru, Rh or Ir, nor of an exchange between centres, a silylation, an addition to an oxo or a transfer of O.", "In 47 random cases with a rate, most of them small, a separate search from other random starts gave one over ten times higher in 1 (2%), by 300,000 times, and over ten times lower in 2.", "DFT refines only the potential's lowest saddle for a stage, unless that fails. "], "molecules": {"InF3": {"spin": "singlet", "reacting_bonds": ["In–F 1.92 Å, order 0.91"], "charges_e": ["In +0.99"], "dipole_D": 0.01, "symmetry_number": 6}, "PH3": {"spin": "singlet", "reacting_bonds": ["H–P 1.42 Å, order 0.98"], "dipole_D": 0.72, "symmetry_number": 3}, "In(PH2)F2": {"spin": "singlet", "reacting_bonds": ["In–P 2.43 Å, order 1.10"], "charges_e": ["In +0.73"], "dipole_D": 4.05, "symmetry_number": 1}, "HF": {"spin": "singlet", "reacting_bonds": ["H–F 0.93 Å, order 0.97"], "dipole_D": 1.9, "symmetry_number": 1}}, "reaction_enthalpy_at_298_K_kJ_mol": {"ωB97M-V": -33.0, "PW6B95-D3(BJ)": -38.6, "PBE0-D3(BJ)": -44.4, "r²SCAN-D4": -32.8, "CCSD(T)": -34.9, "range": "11.6 kJ/mol, 32% of their mean size", "signs": "agree"}, "of_which_zero_point_kJ_mol": 2.6, "reaction_entropy_at_298_K_J_mol_K": 6.9, "ωB97M-V_reaction_free_energy_at_1_bar_kJ_mol": {"100 °C": -35.3, "200 °C": -35.9, "300 °C": -36.5, "400 °C": -37.3}, "paths": [{"whole_spin": "singlet", "tries": 192, "path": "The lowest found. A lower one may exist.", "stages": [{"saddle_between": "the reactants' complex and the products' complex, by descents in DFT", "imaginary_mode_cm-1": "1098i", "enthalpy_over_the_free_reactants_at_298_K_kJ_mol": {"ωB97M-V": 9.0, "PW6B95-D3(BJ)": 5.6, "PBE0-D3(BJ)": -8.9, "r²SCAN-D4": -11.3, "CCSD(T)": 10.2, "range": "21.5 kJ/mol, 239% of their mean size", "signs": "differ"}, "of_which_zero_point_kJ_mol": 0.4, "entropy_at_298_K_J_mol_K": -144.6, "parting": ["In–F 2.16 Å, order 0.42", "H–P 1.62 Å, order 0.60"], "forming": ["In–P 2.49 Å, order 0.78", "H–F 1.27 Å, order 0.33"], "charge_on_the_first_reactants_atoms_e": -0.24, "structure_Å": "In 0.00 0.00 0.00; F -0.29 1.89 0.30; F -1.36 -0.98 -0.98; F 1.90 -0.27 -0.98; P 1.56 -1.24 1.49; H 1.98 -0.64 2.68; H 2.27 -0.88 0.08; H 1.27 -2.57 1.83"}], "lowest_complexes_found": [{"what": "the reactants' complex", "enthalpy_over_the_free_reactants_at_298_K_kJ_mol": {"ωB97M-V": -80.9, "PW6B95-D3(BJ)": -80.9, "PBE0-D3(BJ)": -86.5, "r²SCAN-D4": -86.1, "range": "5.6 kJ/mol, 7% of their mean size", "signs": "agree"}, "entropy_at_298_K_J_mol_K": -130.3, "parting": ["In–F 1.95 Å, order 0.82", "H–P 1.41 Å, order 0.96"], "forming": ["In–P 2.63 Å, order 0.44", "H–F 3.91 Å, order 0.00"], "charge_on_the_first_reactants_atoms_e": -0.38}, {"what": "the products' complex", "enthalpy_over_the_free_reactants_at_298_K_kJ_mol": {"ωB97M-V": -91.1, "PW6B95-D3(BJ)": -92.7, "PBE0-D3(BJ)": -100.7, "r²SCAN-D4": -98.2, "range": "9.6 kJ/mol, 10% of their mean size", "signs": "agree"}, "entropy_at_298_K_J_mol_K": -122.4, "parting": ["In–F 2.35 Å, order 0.27", "H–P 4.11 Å, order 0.00"], "forming": ["In–P 2.43 Å, order 1.10", "H–F 1.00 Å, order 0.76"], "other_bonds_between_the_two": ["F–H 1.46 Å, order 0.20"], "charge_on_the_first_reactants_atoms_e": -0.16}]}], "rates": {"°C": [100, 200, 300, 400], "log10_rate_constant_cm3_per_molecule_and_s": {"ωB97M-V": [-14.9, -14.6, -14.3, -14.1], "PW6B95-D3(BJ)": [-14.5, -14.2, -14.0, -13.8], "PBE0-D3(BJ)": [-12.7, -12.8, -12.8, -12.8], "r²SCAN-D4": [-12.4, -12.6, -12.6, -12.6], "CCSD(T)": [-15.1, -14.7, -14.4, -14.2], "range": [2.7, 2.1, 1.8, 1.6]}, "ωB97M-V_log10_chance_per_collision": [-5.6, -5.3, -5.0, -4.8], "ωB97M-V_limited_at_300_°C_by": "a saddle", "ωB97M-V_tunnelling_factor_at_the_highest_saddle": [2.0, 1.6, 1.4, 1.3]}, "run_times": ["search over shapes, conformers and spins, with the learned potential OrbMol-v2, 4 runs (2 to 6 atoms): 12 to 21 s each on 4 vCPUs (AMD EPYC, Intel Xeon).", "ωB97X-D3(BJ) relaxations and vibrations, and single points in four functionals, in PySCF, 3 runs (2 to 4 atoms): 10 to 51 s each on 4 vCPUs (AMD EPYC).", "ωB97X-D3(BJ) relaxations and vibrations, and single points in four functionals, in PySCF (6 atoms): 133 s on 8 vCPUs (AMD EPYC).", "search for a reaction's path, with the learned potential OrbMol-v2, 2 runs (8 atoms): 123 to 129 s each on 16 vCPUs (AMD EPYC, Intel Xeon).", "ωB97X-D3(BJ) saddle search and vibrations, and single points in four functionals, in PySCF (8 atoms): 577 s on 8 vCPUs (AMD EPYC).", "ωB97X-D3(BJ) relaxation of a complex, its vibrations, and single points in four functionals, in PySCF, 2 runs (8 atoms): 220 to 235 s each on 8 vCPUs (AMD EPYC, Intel Xeon).", "CCSD(T) in a triple-zeta basis, and MP2 in that and a quadruple-zeta one, in PySCF, 2 runs (6 to 8 atoms): 159 to 654 s each on 8 vCPUs (AMD EPYC, Intel Xeon).", "CCSD(T) in a triple-zeta basis, and MP2 in that and a quadruple-zeta one, in PySCF, 3 runs (2 to 4 atoms): 4 to 72 s each on 4 vCPUs (AMD EPYC)."]}